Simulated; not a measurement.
{"property": "binding of a point defect to a dislocation", "host": "Cu", "host_structure": "fcc", "dislocation": "1/2⟨110⟩ 60° dislocation", "burgers_vector": "1/2⟨110⟩, 2.52 Å long", "line": "⟨110⟩", "glide_plane": "{111}", "defect": "Ar in place of Cu", "series": ["Substitutes for Cu, and its vacancy, at the 1/2⟨110⟩ 60° dislocation in Cu, by defect", "Ar in place of Cu at the dislocations of Cu, by dislocation", "Substitutional Ar at the 1/2⟨110⟩ 60° dislocation in fcc elements, by host"], "definition": "The defect's energy in the perfect crystal less that at its best place found at the core, each over the same cell without it, so that a positive value means attraction. The defect is defined by the atoms added and removed, and may take any shape.", "cell": "A periodic cell of 630 atoms, 7.6 Å long along the line, has two straight dislocations of opposite sign. Each lies 22 Å from the nearest other, and the cell was strained to cancel its mean normal stresses across the line, which leaves shear stresses of up to 0.9 GPa. Like dislocations repeat every 38 Å on a glide plane, which makes a split or spread core narrower than a lone one. One dislocation takes the defect.", "method": "Plane-wave PAW DFT in our DFT code, at 0 K, with no vibrations or spin–orbit coupling. Every run has a cutoff of 330 eV (the middle of its fade, and below the program's default for many elements), with our DFT code's larger frozen core for Cu, and Gaussian smearing of 0.25 eV. PBEsol relaxed the structures, at its own lattice. The values in r²SCAN and RPBE are single points on those, scaled to each one's own volume. Each supercell's energy follows our DFT code's search for lower electronic states, magnetic ones included. The reference is a perfect supercell of 243 atoms with the same length along the line. Forces are under 0.02 eV/Å, with the atoms over 10 Å across the line from the defect held, on a 1×1×2 k-mesh that is shifted by a quarter step. Half-shifted meshes of 2×3×8 and 3×3×8 in the two cells, run from the same moments with no new search, change PBEsol's binding by -0.04 eV, which is added to each method's value. They also decide between places within 0.08 eV.", "search": "At the core the learned potential PET-MAD made 42 relaxations, from unlike sites and from random leaps. DFT relaxed 4 structures: the lowest of those and some sites picked for their strain or bonding. The perfect crystal was searched likewise, with 1 in DFT.", "known_errors": "This kind of calculation narrowly missed its check against measurements. r²SCAN gave 9 of 13 bindings within a factor of 1.5 (median error 18%), while H in Al, N in Fe, O in Ta and Ag in Al were 36 to 70% too weak. Differences between like cases had 13 of 16 signs right, but a median error of 53%, where 50% was allowed. That covers only the hosts Al, Fe, Ni, Cu, Ag, Ta and W. In a test with embedded-atom potentials, this cell bound a vacancy 15% more strongly in Al and 26% more strongly in Cu than a cell over twice as wide. In 5 DFT repeats, a line at least half as long again changed the binding by 0.015 eV (3%) on average. In 11 random cases, a search twice as wide and from another seed changed none by over 0.03 eV (3%). On nine bindings in Al, Cu, Mo and W, eight of them in smaller cells, r²SCAN in VASP differed by 0.012 eV (2%) on average, and by at most 0.035 eV (9%). On 27 in Al, Nb and Ta it differed by 0.029 eV (4%) on average, and most for Fe, whose moments differed too: by 0.12 eV (14%) in Ta, and by 0.23 eV in Nb, where our DFT code found no binding. In 58 tests of r²SCAN, PBEsol and RPBE on small cells, these settings gave forces within 0.5% of those at 600 eV with the default cores.", "binding_energy_eV": {"PBEsol": 0.76, "r²SCAN": 0.84, "RPBE": 0.75}, "agreement": "All find attraction. They span 0.09 eV, or 11% of their mean size.", "by_place": {"about": "PBEsol's binding at each unlike place that it relaxed, on the relaxations' mesh, plus the finer meshes' change of the best place's binding. So the other rows can be 0.1 eV off.", "columns": ["x from the core's middle (Å)", "y", "the clean site's volume (% over the crystal's)", "nearest atoms", "binding (eV)"], "rows": [[-3.2, 1.4, 5.9, "13 Cu at 2.57–3.10 Å", 0.76], [-5.4, 1.4, 5.1, "13 Cu at 2.57–3.07 Å", 0.7], [15.7, -0.4, -0.2, "12 Cu at 2.58–2.68 Å", 0.01, "between the dislocations"], [-3.4, -0.6, -2.9, "12 Cu at 2.45–3.03 Å", -0.09]]}, "structures_in_PBEsol": {"about": "Of the main states. Atoms are given in Å from the guest, with z along the line, and at the core y normal to {111}. The crystal's nearest neighbours are 2.52 Å apart. A Löwdin charge depends on its basis, and suits only a comparison of the two places.", "clean_core": {"atoms_unlike_the_crystal's_by_common_neighbour_analysis_in_2.52_ang_of_line": {"hcp": 6, "other": 5}}, "at_the_core": {"ang_from_the_core's_middle": 3.5, "side": "away from the extra half-plane (stretched)", "clean_site's_Voronoi_volume_percent_over_the_crystal's": 5.9, "nearest_atoms": "13 Cu at 2.57–3.10 Å", "ang_off_its_site": 0.09, "host_atoms_that_moved_over_0.3_bonds": 0, "Lowdin_charge_e": 0.18, "moment_added_to_the_cell_muB": 0.0, "atoms": ["Ar 0.00 0.00 0.00", "Cu -0.93 2.06 -1.23", "Cu -0.12 -0.11 2.59", "Cu -0.08 -0.14 -2.60", "Cu 1.64 2.03 0.12", "Cu -0.12 -2.34 1.21", "Cu -0.93 2.06 1.43", "Cu -0.12 -2.34 -1.34", "Cu 2.51 -0.09 1.29", "Cu 2.52 -0.10 -1.31", "Cu -2.59 -0.02 -1.28", "Cu -2.59 -0.02 1.30", "Cu 1.97 -2.24 -0.08", "Cu -2.21 -2.17 -0.05", "Cu 1.45 1.91 -2.41", "Cu 1.44 1.91 2.62", "Cu -3.14 2.05 0.08"]}, "in_the_perfect_crystal": {"nearest_atoms": "12 Cu at 2.59–2.65 Å", "ang_off_its_site": 0.0, "host_atoms_that_moved_over_0.3_bonds": 0, "Lowdin_charge_e": 0.2, "moment_added_to_the_cell_muB": 0.0, "atoms": ["Ar 0.00 0.00 0.00", "Cu 0.00 0.00 -2.59", "Cu 0.00 0.00 2.59", "Cu -0.77 2.16 1.31", "Cu 0.77 -2.17 -1.31", "Cu -2.30 0.00 1.32", "Cu 2.30 0.00 -1.32", "Cu 1.53 2.16 0.00", "Cu -2.30 0.00 -1.31", "Cu -0.77 2.17 -1.32", "Cu 2.30 0.00 1.31", "Cu -1.53 -2.16 0.00", "Cu 0.77 -2.17 1.32", "Cu 1.46 2.06 2.51", "Cu -1.46 -2.06 -2.52", "Cu 1.46 2.06 -2.52", "Cu -1.46 -2.06 2.52", "Cu -2.92 2.06 0.00", "Cu 2.92 -2.06 0.00"]}}, "run_times": ["PBEsol relaxation of the host alone in the dipole's cell, with a search for lower electronic states, in our DFT code (630 atoms): 127 s on one H100.", "a search of a defect's sites and shapes, with the learned potential PET-MAD, 2 runs (243 to 630 atoms): 76 to 132 s each on 16 vCPUs (AMD EPYC).", "PBEsol relaxation of the defect in the dipole's cell, with a search for lower electronic states, in our DFT code, 4 runs (630 atoms): 115 to 125 s each on one H100.", "PBEsol single point of the host alone in the dipole's cell, on a finer mesh, in our DFT code (630 atoms): 132 s on one H100.", "PBEsol single point of the defect in the dipole's cell, on a finer mesh, in our DFT code, 2 runs (630 atoms): 149 to 162 s each on one H100.", "r²SCAN single point of the defect in the dipole's cell, with a search for lower electronic states, in our DFT code (630 atoms): 187 s on one H100.", "r²SCAN single point of the host alone in the dipole's cell, with a search for lower electronic states, in our DFT code (630 atoms): 168 s on one H200.", "RPBE single point of the defect in the dipole's cell, with a search for lower electronic states, in our DFT code (630 atoms): 108 s on one H100.", "RPBE single point of the host alone in the dipole's cell, with a search for lower electronic states, in our DFT code (630 atoms): 108 s on one H200.", "PBEsol relaxation of the host alone in the perfect supercell, with a search for lower electronic states, in our DFT code (243 atoms): 452 s on 16 vCPUs (AMD EPYC).", "PBEsol relaxation of the defect in the perfect supercell, with a search for lower electronic states, in our DFT code (243 atoms): 535 s on 16 vCPUs (AMD EPYC).", "PBEsol single point of the host alone in the perfect supercell, on a finer mesh, in our DFT code (243 atoms): 25 s on one H100.", "PBEsol single point of the defect in the perfect supercell, on a finer mesh, in our DFT code (243 atoms): 23 s on one H100.", "r²SCAN single point of the defect in the perfect supercell, with a search for lower electronic states, in our DFT code (243 atoms): 28 s on one H100.", "r²SCAN single point of the host alone in the perfect supercell, with a search for lower electronic states, in our DFT code (243 atoms): 711 s on 16 vCPUs (AMD EPYC).", "RPBE single point of the defect in the perfect supercell, with a search for lower electronic states, in our DFT code (243 atoms): 23 s on one H100.", "RPBE single point of the host alone in the perfect supercell, with a search for lower electronic states, in our DFT code (243 atoms): 420 s on 16 vCPUs (AMD EPYC)."]}